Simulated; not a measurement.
{"formula": "FrRb2SiF7", "space_group": "P4/mbm", "property": "Bader charges", "method": {"name": "r²SCAN, with Bader's analysis of the density", "program": "our DFT code", "known_error": "In our tests on over 100 crystals, our DFT code's and VASP's mean charges of an element differed by 0.01 e in the median, and by about 0.3 e at most, in perchlorates, where our DFT code's match a calculation with all the electrons."}, "notes": ["A Bader charge is not an oxidation state: in a salt it's usually smaller, and in an alloy it also counts how the atoms share the space.", "Our own script averages the atoms' charges, and gives any maximum of the density on a bond between two like atoms of a non-metal or metalloid to those atoms.", "The values leave out spin–orbit coupling.", "The remaining notes are on the crystal's structure and ground state.", "Nearly all the compounds of Fr from which the hull is built are copies of like elements' compounds, so a missing competing phase is likelier than usual.", "The gap of a halide in r²SCAN is typically 25 to 35% too narrow, by our tests.", "With spin–orbit coupling a gap in r²SCAN is usually too narrow, so it needn't be nearer the real one than the gap without."], "values": {"mean_charges_e": {"Fr": 0.95, "Rb": 0.92, "Si": 3.41, "F": -0.88}, "mean_basin_volumes_Å3": {"Fr": 36.8, "Rb": 25.2, "Si": 2.3, "F": 14.9}}, "structure": {"cell": {"a": 8.111, "c": 5.89}, "sites": [["Fr", "2a", 0, 0, 0], ["Rb", "4h", 0.1939, 0.6939, 0.5], ["Si", "2d", 0, 0.5, 0], ["F", "2b", 0, 0, 0.5], ["F", "4g", 0.1472, 0.6472, 0], ["F", "8k", 0.3958, 0.8958, 0.2062]], "relaxed_in": "r²SCAN", "starting_structure": "a guess, made by putting other elements into another crystal's structure, with its cell estimated from like compounds, by learned potentials and a fit to DFT's volumes"}, "ground_state": {"method": "r²SCAN", "program": "our DFT code", "energy_above_hull_meV_per_atom": 0, "magnetic_order": "none"}, "run_times": {"this_property": ["Our DFT code, r²SCAN single point with Bader charges (22 atoms, 175 k-points): 54 s on 4 vCPUs (Intel Xeon)."]}}